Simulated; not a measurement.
{"material": "R-3m Ba₃Nb₂O₈(01-12) on Pnma LaRhO₃(001)", "family": "junctions of semiconductors and insulators", "design": {"substrate": "LaRhO3", "film": "Ba3Nb2O8", "fit": 1}, "method": "One abrupt interface between two stoichiometric slabs in vacuum, at 0 K, with the film strained to the substrate. Indices are on the axes of each space group's standard setting. Each crystal was relaxed beforehand in r²SCAN+rVV10 in VASP. The learned potential PET-MAD ranked its faces and endings, and with D3 chose the arrangement, and but for magnetic metals and some other magnets set the film's thinning and inner displacements and each slab's far face, which DFT holds as they are. r²SCAN+rVV10 in our DFT code (PAW, 480 eV, dipole correction) relaxed up to 6 Å on each side of the interface, and the same atoms of each slab alone, for up to three pairs of endings. The values are those of the pair with the highest work of separation less the cost of its two cuts, which is the potential's less what the bare slabs gain in DFT. Band edges are those of the unstrained bulk crystals in HSE06, plus any spin–orbit shift from r²SCAN in VASP, lined up by the atoms' potentials in each slab's middle, and followed to the interface along any field there.", "check_against_measurements": {"summary": "The valence offsets were compared with published measurements on 103 pairs, whatever face was measured, and the conduction offsets on 40, many of them derived from measured gaps. They were 0.91 and 0.93 eV off (root mean square). Half of the valence offsets were within 0.38 eV, but 19 missed by over 1 eV, and the worst by 3.9 eV. Sorted afterwards, those with a face that is said to be made neutral by a partly filled plane, or with a warning of a field, did no better than predicting no change, and those with a gap of over 6 eV were about 1.2 eV off. The work and the dipole are unchecked. About a fifth of the library was added after this comparison: most of its magnets, ordered alloys and semimetals, every crystal of over 24 atoms, and those with Pr, Nd or a noble gas.", "properties": {"valence offset": {"bar": "missed, with a mean error in a change of 0.92 eV, against a bar of 0.35 and 1.76 for predicting no change", "least_change_taken_as_resolved": "0.95 eV"}, "conduction offset": {"bar": "missed, with a mean error in a change of 0.70 eV, against a bar of 0.35 and 1.42 for predicting no change", "least_change_taken_as_resolved": "0.95 eV"}}}, "known_limit": "Our DFT code often warns that a k-mesh, which is shifted off Γ, lacks the crystal's symmetry. For 107 bulk crystals with that warning, the HSE06 gaps were within 0.1 eV of VASP's. Its effect on the slabs is untested.", "warnings": ["Nothing tests how far the two crystals would react in time, or whether this interface could be grown. Other faces, endings or oxygen contents can give very different values."], "caution": "Some of these results are doubtful; see the notes after them.", "substrate": {"formula": "LaRhO3", "space_group": "Pnma", "lattice_lengths_A": [5.721, 7.881, 5.514], "face": "(001)", "cells_in_the_ending": 1, "outer_planes_before_relaxing": "O₂, O at 0.5 Å, La₂Rh₂ at 1.1 Å, O at 1.6 Å", "on_the_relaxed_bare_face": "each element's outermost atom lies at a depth of 0.0 Å for O, 0.8 Å for La and 1.0 Å for Rh", "hse06_gap_eV": 2.15, "r2scan_rvv10_gap_without_spin_orbit_coupling_eV": 0.87, "spin_orbit_coupling_included": true, "bare_ionisation_energy_eV": 5.56, "bare_electron_affinity_eV": 3.41}, "film": {"formula": "Ba3Nb2O8", "space_group": "R-3m", "lattice_lengths_A": [6.006, 6.006, 21.349], "face": "(01-12)", "cells_in_the_ending": 1, "outer_planes_before_relaxing": "O, BaO at 0.4 Å, Nb at 1.3 Å, BaO₂ at 2.1 Å", "on_the_relaxed_bare_face": "each element's outermost atom lies at a depth of 0.0 Å for O, 0.4 Å for Ba and 1.3 Å for Nb", "note": "The lattice lengths are the unstrained crystal's, and the bare levels the strained film's.", "hse06_gap_eV": 6.19, "r2scan_rvv10_gap_without_spin_orbit_coupling_eV": 5.24, "spin_orbit_coupling_included": true, "bare_ionisation_energy_eV": 6.62, "bare_electron_affinity_eV": 0.43}, "fit": "1 cell of Ba₃Nb₂O₈(01-12) on 1 of LaRhO₃(001), with [2-1-10] along [100], in 45.1 Å² and 132 atoms; the film is strained by −0.4% and −4.8% in the plane and +2.2% along its normal", "values": {"valence_offset_eV": -1.94, "conduction_offset_eV": 2.11, "work_of_separation_J_per_m2": 1.64, "shortest_distance_across_A": 2.04, "interface_dipole_eV": -0.88, "alignment": "straddling (type I), with the lower conduction edge in LaRhO₃ and the higher valence edge in LaRhO₃"}, "standard_errors": {}, "definitions": {"valence_offset_eV": "The film's valence edge less the substrate's.", "conduction_offset_eV": "The film's conduction edge less the substrate's.", "work_of_separation_J_per_m2": "The energy to part the interface into two relaxed slabs, with the film still strained.", "shortest_distance_across_A": "The shortest distance between an atom of the substrate and one of the film.", "interface_dipole_eV": "How far joining raises the film's levels against the substrate's, from where a common vacuum level puts them."}, "search": ["the learned potential PET-MAD, with D3's dispersion, relaxed 32 placings, and has a work of separation of 1.64 J/m² for this one", "LaRhO₃ ends, before relaxing and in one cell of its face, in O₂, O at 0.5 Å, La₂Rh₂ at 1.1 Å, O at 1.6 Å", "Ba₃Nb₂O₈ ends, before relaxing and in one cell of its face, in O, BaO at 0.4 Å, Nb at 1.3 Å, BaO₂ at 2.1 Å"], "other_endings": [], "bonding": "shortest distance across 2.04 Å (O–Rh, the film's atom first); contacts within 1.17 times their covalent radii and 0.7 Å of both atoms' shortest: O–Rh 2.2 per nm² at 2.04 Å, Nb–O 2.2 per nm² at 2.34 Å, O–La 6.7 per nm² at 2.44–3.13 Å, Ba–O 8.9 per nm² at 2.63–3.04 Å, Ba–Rh 2.2 per nm² at 3.26 Å", "structure": {"cell_A": [[5.721, 0.0, 0.0], [0.0, 7.881, 0.0], [0.0, 0.0, 56.0]], "symbols": "O O O La Rh Rh La O O O O O O La Rh Rh La O O O O O O La Rh Rh La O O O O O O La Rh Rh La O O O O O O La Rh Rh La O O O O O O La Rh Rh La O O O O O O La Rh Rh La O O O O O O La Rh Rh La O O O O Ba O Nb O O Ba O O Nb O Ba O O Ba O Nb O O Ba O O Nb O Ba O O Ba O Nb O O Ba O O Nb O Ba O O Ba O Nb O O Ba O O Nb O Ba O", "substrate_atoms": 80, "positions_from_the_learned_potential_A": [[0.98, 4.11, 7.59], [0.98, 7.74, 7.59], [2.73, 1.98, 8.11], [5.54, 5.93, 8.39], [2.68, 0.03, 8.61], [2.68, 3.93, 8.61], [0.28, 1.98, 8.41], [3.07, 5.92, 8.81], [4.54, 3.58, 9.56], [4.55, 0.38, 9.56], [1.72, 3.55, 10.3], [1.75, 0.35, 10.32], [0.17, 5.91, 10.69], [3.26, 1.97, 11.16], [5.71, 0.0, 11.24], [5.71, 3.94, 11.24], [2.56, 5.91, 11.29], [5.59, 1.97, 11.8], [4.0, 4.34, 12.33], [4.01, 7.48, 12.34], [1.15, 4.33, 12.93], [1.15, 7.49, 12.93], [2.73, 1.97, 13.47], [5.37, 5.91, 13.93], [2.86, 0.0, 14.01], [2.86, 3.94, 14.01], [0.35, 1.97, 14.09], [2.99, 5.91, 14.55], [4.57, 3.55, 15.09], [4.57, 0.39, 15.09], [1.71, 3.55, 15.69], [1.71, 0.39, 15.69], [0.13, 5.91, 16.23], [3.21, 1.97, 16.68], [0.0, 0.0, 16.77], [0.0, 3.94, 16.77], [2.51, 5.91, 16.85], [5.59, 1.97, 17.3], [4.01, 4.33, 17.84], [4.01, 7.49, 17.84], [1.15, 4.33, 18.44], [1.15, 7.49, 18.44], [2.73, 1.97, 18.99], [5.37, 5.91, 19.44], [2.86, 0.0, 19.52], [2.86, 3.94, 19.52], [0.35, 1.97, 19.61], [2.99, 5.91, 20.06], [4.57, 3.55, 20.6], [4.57, 0.39, 20.6], [1.71, 3.55, 21.2], [1.71, 0.39, 21.2], [0.13, 5.91, 21.74], [3.21, 1.97, 22.2], [0.0, 0.0, 22.28], [0.0, 3.94, 22.28], [2.51, 5.91, 22.36], [5.59, 1.97, 22.82], [4.01, 4.33, 23.36], [4.01, 7.49, 23.36], [1.14, 4.32, 23.94], [1.15, 7.5, 23.96], [2.73, 1.95, 24.48], [5.39, 5.91, 24.96], [2.87, 0.0, 25.06], [2.87, 3.89, 25.04], [0.36, 1.92, 25.13], [2.99, 5.9, 25.55], [4.65, 3.68, 25.92], [4.53, 0.45, 26.2], [1.77, 3.44, 26.75], [1.69, 0.38, 26.71], [0.18, 5.78, 27.3], [3.11, 1.84, 28.03], [5.7, 7.81, 27.81], [5.64, 3.7, 27.68], [2.59, 5.75, 27.8], [5.66, 1.89, 28.46], [3.96, 4.02, 28.73], [3.96, 7.44, 28.91], [4.92, 4.72, 48.41], [2.56, 5.66, 47.96], [4.88, 1.78, 47.53], [5.36, 3.49, 47.11], [1.24, 7.04, 46.18], [3.87, 6.87, 46.12], [2.75, 1.47, 45.95], [4.28, 3.8, 45.63], [1.47, 3.71, 46.66], [5.42, 7.19, 45.18], [5.26, 0.96, 44.38], [2.54, 5.27, 44.2], [5.51, 5.91, 43.84], [2.43, 2.6, 43.54], [5.36, 3.23, 43.16], [2.53, 7.47, 42.91], [2.5, 1.29, 42.21], [3.97, 4.72, 41.45], [1.03, 4.72, 41.45], [5.36, 7.05, 41.28], [1.03, 1.5, 41.14], [3.97, 1.5, 41.13], [2.5, 4.93, 40.37], [2.5, 6.63, 39.66], [5.36, 2.98, 39.38], [2.5, 3.62, 39.06], [5.36, 0.33, 38.75], [2.5, 0.97, 38.43], [5.36, 5.21, 38.16], [5.36, 6.9, 37.43], [1.11, 2.45, 36.67], [3.89, 2.45, 36.67], [2.5, 4.78, 36.51], [3.89, 7.11, 36.36], [1.11, 7.11, 36.36], [5.36, 2.66, 35.6], [5.33, 4.46, 35.25], [2.52, 0.77, 34.49], [5.19, 1.41, 34.19], [2.57, 5.77, 33.92], [5.45, 6.52, 33.89], [1.9, 3.03, 33.06], [2.78, 4.56, 32.54], [4.16, 7.45, 31.78], [1.36, 7.85, 32.18], [5.52, 1.92, 31.4], [2.27, 5.41, 30.91], [4.59, 4.27, 32.34], [2.58, 7.75, 30.79], [2.78, 1.68, 30.45], [5.37, 5.64, 30.24], [1.3, 7.42, 29.31]], "relaxed_positions_A": [[0.98, 4.11, 7.59], [0.98, 7.74, 7.59], [2.73, 1.98, 8.11], [5.54, 5.93, 8.39], [2.68, 0.03, 8.61], [2.68, 3.93, 8.61], [0.28, 1.98, 8.41], [3.07, 5.92, 8.81], [4.54, 3.58, 9.56], [4.55, 0.38, 9.56], [1.72, 3.55, 10.3], [1.75, 0.35, 10.32], [0.17, 5.91, 10.69], [3.26, 1.97, 11.16], [5.71, 0.0, 11.24], [5.71, 3.94, 11.24], [2.56, 5.91, 11.29], [5.59, 1.97, 11.8], [4.0, 4.34, 12.33], [4.01, 7.48, 12.34], [1.15, 4.33, 12.93], [1.15, 7.49, 12.93], [2.73, 1.97, 13.47], [5.37, 5.91, 13.93], [2.86, 0.0, 14.01], [2.86, 3.94, 14.01], [0.35, 1.97, 14.09], [2.99, 5.91, 14.55], [4.57, 3.55, 15.09], [4.57, 0.39, 15.09], [1.71, 3.55, 15.69], [1.71, 0.39, 15.69], [0.13, 5.91, 16.23], [3.21, 1.97, 16.68], [0.0, 0.0, 16.77], [0.0, 3.94, 16.77], [2.51, 5.91, 16.85], [5.59, 1.97, 17.3], [4.01, 4.33, 17.84], [4.01, 7.49, 17.84], [1.15, 4.33, 18.44], [1.15, 7.49, 18.44], [2.73, 1.97, 18.99], [5.37, 5.91, 19.44], [2.86, 0.0, 19.52], [2.86, 3.94, 19.52], [0.35, 1.97, 19.61], [2.99, 5.91, 20.06], [4.57, 3.55, 20.6], [4.57, 0.39, 20.6], [1.71, 3.55, 21.2], [1.71, 0.39, 21.2], [0.13, 5.91, 21.74], [3.21, 1.97, 22.2], [0.0, 0.0, 22.28], [0.0, 3.94, 22.28], [2.51, 5.91, 22.36], [5.59, 1.97, 22.82], [4.01, 4.33, 23.36], [4.01, 7.49, 23.36], [1.17, 4.32, 23.94], [1.15, 7.5, 23.95], [2.74, 1.95, 24.49], [5.4, 5.91, 24.95], [2.86, -0.0, 25.05], [2.87, 3.89, 25.05], [0.36, 1.9, 25.12], [3.0, 5.9, 25.55], [4.65, 3.67, 25.92], [4.52, 0.41, 26.17], [1.75, 3.43, 26.73], [1.67, 0.35, 26.7], [0.16, 5.78, 27.3], [3.09, 1.82, 28.02], [5.68, 7.8, 27.8], [5.61, 3.7, 27.66], [2.58, 5.76, 27.8], [5.6, 1.87, 28.4], [3.94, 4.01, 28.73], [3.94, 7.45, 28.93], [4.92, 4.7, 48.4], [2.56, 5.64, 47.95], [4.88, 1.77, 47.52], [5.36, 3.47, 47.1], [1.24, 7.02, 46.18], [3.88, 6.85, 46.11], [2.75, 1.45, 45.94], [4.28, 3.79, 45.62], [1.47, 3.69, 46.65], [5.42, 7.17, 45.17], [5.26, 0.94, 44.37], [2.54, 5.25, 44.19], [5.52, 5.89, 43.83], [2.43, 2.59, 43.53], [5.36, 3.21, 43.16], [2.53, 7.46, 42.9], [2.5, 1.27, 42.2], [3.98, 4.7, 41.44], [1.03, 4.7, 41.44], [5.36, 7.03, 41.28], [1.03, 1.48, 41.13], [3.98, 1.48, 41.13], [2.5, 4.91, 40.37], [2.5, 6.61, 39.65], [5.37, 2.96, 39.37], [2.51, 3.61, 39.05], [5.36, 0.31, 38.74], [2.51, 0.95, 38.42], [5.37, 5.19, 38.15], [5.36, 6.89, 37.42], [1.12, 2.44, 36.66], [3.89, 2.43, 36.66], [2.5, 4.76, 36.5], [3.89, 7.09, 36.35], [1.12, 7.09, 36.35], [5.36, 2.64, 35.59], [5.32, 4.43, 35.24], [2.52, 0.76, 34.5], [5.2, 1.39, 34.18], [2.56, 5.77, 33.91], [5.44, 6.52, 33.9], [1.91, 3.03, 33.06], [2.77, 4.56, 32.53], [4.13, 7.47, 31.79], [1.33, 7.84, 32.16], [5.5, 1.93, 31.44], [2.26, 5.4, 30.9], [4.59, 4.28, 32.35], [2.56, 7.75, 30.79], [2.73, 1.69, 30.44], [5.35, 5.66, 30.25], [1.29, 7.41, 29.29]], "largest_force_eV_per_A": 0.017}, "notes_on_the_results": {"warnings": ["The joined cell has rearranged, moving an atom of O in Ba₃Nb₂O₈ by 1.5 Å, and another search could end elsewhere.", "In the joined cell, through much of the slab of Ba₃Nb₂O₈, some distances between neighbours have changed by about 0.3 Å beyond any strain, so it may no longer have the structure that is named."]}, "run_times": ["structure search with the learned potential PET-MAD and D3 (132 atoms): 538 s on 16 vCPUs (AMD EPYC).", "r²SCAN+rVV10 potentials and edges of a bulk crystal in our DFT code, 2 runs (13 to 20 atoms): 6 s each on 16 vCPUs (AMD EPYC).", "HSE06 band edges of a bulk crystal in our DFT code (20 atoms): 7 s on 60 vCPUs (AMD EPYC).", "HSE06 band edges of a bulk crystal in our DFT code (13 atoms): 11 s on 16 vCPUs (AMD EPYC).", "r²SCAN+rVV10 relaxation of a slab in our DFT code, 3 runs (52 to 132 atoms): 104 to 721 s each on 16 vCPUs (AMD EPYC, Intel Xeon).", "r²SCAN+rVV10 single point of a slab in our DFT code, 3 runs (52 to 132 atoms): 27 to 174 s each on 16 vCPUs (AMD EPYC)."]}